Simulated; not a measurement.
{"material": "R-3m Ba₃As₂O₈(01-12) on Pnma MoO₃(100)", "family": "junctions of semiconductors and insulators", "design": {"substrate": "MoO3", "film": "Ba3As2O8", "fit": 1}, "method": "One abrupt interface between two stoichiometric slabs in vacuum, at 0 K, with the film strained to the substrate. Indices are on the axes of each space group's standard setting. Each crystal was relaxed beforehand in r²SCAN+rVV10 in VASP. The learned potential PET-MAD ranked its faces and endings, and with D3 chose the arrangement, and but for magnetic metals and some other magnets set the film's thinning and inner displacements and each slab's far face, which DFT holds as they are. r²SCAN+rVV10 in our DFT code (PAW, 480 eV, dipole correction) relaxed up to 6 Å on each side of the interface, and the same atoms of each slab alone, for up to three pairs of endings. The values are those of the pair with the highest work of separation less the cost of its two cuts, which is the potential's less what the bare slabs gain in DFT. Band edges are those of the unstrained bulk crystals in HSE06, plus any spin–orbit shift from r²SCAN in VASP, lined up by the atoms' potentials in each slab's middle, and followed to the interface along any field there.", "check_against_measurements": {"summary": "The valence offsets were compared with published measurements on 103 pairs, whatever face was measured, and the conduction offsets on 40, many of them derived from measured gaps. They were 0.91 and 0.93 eV off (root mean square). Half of the valence offsets were within 0.38 eV, but 19 missed by over 1 eV, and the worst by 3.9 eV. Sorted afterwards, those with a face that is said to be made neutral by a partly filled plane, or with a warning of a field, did no better than predicting no change, and those with a gap of over 6 eV were about 1.2 eV off. The work and the dipole are unchecked. About a fifth of the library was added after this comparison: most of its magnets, ordered alloys and semimetals, every crystal of over 24 atoms, and those with Pr, Nd or a noble gas.", "properties": {"valence offset": {"bar": "missed, with a mean error in a change of 0.92 eV, against a bar of 0.35 and 1.76 for predicting no change", "least_change_taken_as_resolved": "0.95 eV"}, "conduction offset": {"bar": "missed, with a mean error in a change of 0.70 eV, against a bar of 0.35 and 1.42 for predicting no change", "least_change_taken_as_resolved": "0.95 eV"}}}, "known_limit": "Our DFT code often warns that a k-mesh, which is shifted off Γ, lacks the crystal's symmetry. For 107 bulk crystals with that warning, the HSE06 gaps were within 0.1 eV of VASP's. Its effect on the slabs is untested.", "warnings": ["Nothing tests how far the two crystals would react in time, or whether this interface could be grown. Other faces, endings or oxygen contents can give very different values."], "caution": "Some of these results are doubtful; see the notes after them.", "substrate": {"formula": "MoO3", "space_group": "Pnma", "lattice_lengths_A": [13.616, 3.687, 3.901], "face": "(100)", "cells_in_the_ending": 1, "outer_planes_before_relaxing": "O, MoO at 1.8 Å, O at 2.2 Å", "on_the_relaxed_bare_face": "each element's outermost atom lies at a depth of 0.0 Å for O and 1.7 Å for Mo", "hse06_gap_eV": 3.2, "r2scan_rvv10_gap_without_spin_orbit_coupling_eV": 2.25, "spin_orbit_coupling_included": true, "bare_ionisation_energy_eV": 9.57, "bare_electron_affinity_eV": 6.37}, "film": {"formula": "Ba3As2O8", "space_group": "R-3m", "lattice_lengths_A": [5.752, 5.752, 21.204], "face": "(01-12)", "cells_in_the_ending": 1, "outer_planes_before_relaxing": "BaO, O at 0.5 Å, As at 1.2 Å, BaO₄ at 2.0 Å", "on_the_relaxed_bare_face": "each element's outermost atom lies at a depth of 0.0 Å for O, 0.5 Å for Ba and 1.2 Å for As", "note": "The lattice lengths are the unstrained crystal's, and the bare levels the strained film's.", "hse06_gap_eV": 6.27, "r2scan_rvv10_gap_without_spin_orbit_coupling_eV": 5.1, "spin_orbit_coupling_included": true, "bare_ionisation_energy_eV": 6.76, "bare_electron_affinity_eV": 0.49}, "fit": "2 cells of Ba₃As₂O₈(01-12) on 6 of MoO₃(100), with [01-1-1] along [001], in 86.3 Å² and 248 atoms; the film is strained by −0.1% and −3.9% in the plane and +1.4% along its normal", "values": {"valence_offset_eV": 1.87, "conduction_offset_eV": 4.93, "work_of_separation_J_per_m2": 0.31, "shortest_distance_across_A": 2.61, "interface_dipole_eV": -0.95, "alignment": "staggered (type II), with the lower conduction edge in MoO₃ and the higher valence edge in Ba₃As₂O₈"}, "standard_errors": {}, "definitions": {"valence_offset_eV": "The film's valence edge less the substrate's.", "conduction_offset_eV": "The film's conduction edge less the substrate's.", "work_of_separation_J_per_m2": "The energy to part the interface into two relaxed slabs, with the film still strained.", "shortest_distance_across_A": "The shortest distance between an atom of the substrate and one of the film.", "interface_dipole_eV": "How far joining raises the film's levels against the substrate's, from where a common vacuum level puts them."}, "search": ["the learned potential PET-MAD, with D3's dispersion, relaxed 32 placings, and has a work of separation of 0.46 J/m² for this one", "MoO₃ ends, before relaxing and in one cell of its face, in O, MoO at 1.8 Å, O at 2.2 Å", "Ba₃As₂O₈ ends, before relaxing and in one cell of its face, in BaO, O at 0.5 Å, As at 1.2 Å, BaO₄ at 2.0 Å"], "other_endings": [], "bonding": "shortest distance across 2.61 Å (O–O, the film's atom first); contacts within 1.17 times their covalent radii and 0.7 Å of both atoms' shortest: Ba–O 7.0 per nm² at 2.75–3.26 Å", "structure": {"cell_A": [[0.0, 7.803, 0.0], [-11.061, 0.0, 0.0], [0.0, 0.0, 53.76]], "symbols": "O Mo O O O O Mo O O Mo O O O O Mo O O Mo O O O O Mo O O Mo O O O O Mo O O Mo O O O O Mo O O Mo O O O O Mo O O Mo O O O O Mo O O Mo O O O O Mo O O Mo O O O O Mo O O Mo O O O O Mo O O Mo O O O O Mo O O Mo O O O O Mo O O Mo O O O O Mo O O Mo O O O O Mo O O Mo O O O O Mo O O Mo O O O O Mo O O Mo O O O O Mo O O Mo O O O O Mo O O Ba O As O O Ba O O As O Ba O O Ba O As O O Ba O O As O Ba O O Ba O As O O Ba O O As O Ba O O Ba O As O O Ba O O As O Ba O O Ba O As O O Ba O O As O Ba O O Ba O As O O Ba O O As O Ba O O Ba O As O O Ba O O As O Ba O O Ba O As O O Ba O O As O Ba O", "substrate_atoms": 144, "positions_from_the_learned_potential_A": [[-6.45, 0.11, 7.2], [-6.45, 0.28, 8.86], [-6.46, 2.02, 9.07], [-4.61, 7.79, 9.4], [-6.46, 3.9, 11.24], [-4.61, 1.88, 11.53], [-4.61, 3.61, 11.76], [-4.61, 3.77, 13.43], [-6.45, 1.82, 14.02], [-6.45, 1.65, 15.69], [-6.45, 3.82, 15.91], [-4.61, 1.95, 16.22], [-6.45, 1.95, 18.04], [-4.61, 0.08, 18.35], [-4.61, 2.25, 18.57], [-4.61, 2.08, 20.24], [-6.45, 0.13, 20.83], [-6.45, 0.3, 22.49], [-6.45, 2.03, 22.71], [-4.58, 0.0, 23.05], [-6.45, 3.9, 24.81], [-4.59, 1.89, 25.16], [-4.63, 3.61, 25.41], [-4.84, 3.75, 27.08], [-6.45, 4.01, 7.2], [-6.45, 4.18, 8.86], [-6.46, 5.92, 9.07], [-4.61, 3.89, 9.4], [-6.46, 0.0, 11.24], [-4.61, 5.78, 11.53], [-4.61, 7.51, 11.76], [-4.61, 7.67, 13.43], [-6.45, 5.72, 14.02], [-6.45, 5.55, 15.69], [-6.45, 7.72, 15.91], [-4.61, 5.85, 16.22], [-6.45, 5.85, 18.04], [-4.61, 3.98, 18.35], [-4.61, 6.15, 18.57], [-4.61, 5.99, 20.24], [-6.45, 4.04, 20.83], [-6.45, 4.19, 22.49], [-6.45, 5.92, 22.71], [-4.59, 3.9, 23.06], [-6.45, 0.01, 24.71], [-4.64, 5.78, 25.25], [-4.65, 7.53, 25.38], [-5.02, 7.79, 26.99], [-2.77, 0.11, 7.2], [-2.77, 0.28, 8.86], [-2.77, 2.02, 9.07], [-0.93, 7.79, 9.4], [-2.77, 3.9, 11.24], [-0.93, 1.88, 11.53], [-0.92, 3.61, 11.76], [-0.92, 3.77, 13.43], [-2.77, 1.82, 14.02], [-2.77, 1.65, 15.69], [-2.77, 3.82, 15.91], [-0.92, 1.95, 16.22], [-2.77, 1.95, 18.04], [-0.92, 0.08, 18.35], [-0.92, 2.25, 18.57], [-0.92, 2.08, 20.24], [-2.77, 0.13, 20.83], [-2.75, 0.28, 22.49], [-2.73, 2.01, 22.75], [-0.92, 7.75, 23.1], [-2.76, 3.91, 25.02], [-0.92, 1.85, 25.1], [-0.92, 3.54, 25.45], [-0.92, 3.5, 27.14], [-2.77, 4.01, 7.2], [-2.77, 4.18, 8.86], [-2.77, 5.92, 9.07], [-0.93, 3.89, 9.4], [-2.77, 0.0, 11.24], [-0.93, 5.78, 11.53], [-0.92, 7.51, 11.76], [-0.92, 7.67, 13.43], [-2.77, 5.72, 14.02], [-2.77, 5.55, 15.69], [-2.77, 7.72, 15.91], [-0.92, 5.85, 16.22], [-2.77, 5.85, 18.04], [-0.92, 3.98, 18.35], [-0.92, 6.15, 18.57], [-0.92, 5.99, 20.24], [-2.77, 4.04, 20.83], [-2.76, 4.19, 22.49], [-2.76, 5.92, 22.74], [-0.92, 3.93, 23.11], [-2.77, 7.78, 25.02], [-0.92, 5.78, 25.52], [-0.92, 7.53, 25.53], [-0.93, 0.08, 27.18], [-10.14, 0.11, 7.2], [-10.14, 0.28, 8.86], [-10.14, 2.02, 9.07], [-8.3, 7.79, 9.4], [-10.14, 3.9, 11.24], [-8.3, 1.88, 11.53], [-8.3, 3.61, 11.76], [-8.3, 3.77, 13.43], [-10.14, 1.82, 14.02], [-10.14, 1.65, 15.69], [-10.14, 3.82, 15.91], [-8.3, 1.95, 16.22], [-10.14, 1.95, 18.04], [-8.3, 0.08, 18.35], [-8.3, 2.25, 18.57], [-8.3, 2.08, 20.24], [-10.14, 0.13, 20.83], [-10.16, 0.28, 22.49], [-10.18, 2.01, 22.75], [-8.33, 0.0, 23.05], [-10.15, 3.91, 25.02], [-8.31, 1.89, 25.16], [-8.28, 3.61, 25.41], [-8.06, 3.75, 27.07], [-10.14, 4.01, 7.2], [-10.14, 4.18, 8.86], [-10.14, 5.92, 9.07], [-8.3, 3.89, 9.4], [-10.14, 0.0, 11.24], [-8.3, 5.78, 11.53], [-8.3, 7.51, 11.76], [-8.3, 7.67, 13.43], [-10.14, 5.72, 14.02], [-10.14, 5.55, 15.69], [-10.14, 7.72, 15.91], [-8.3, 5.85, 16.22], [-10.14, 5.85, 18.04], [-8.3, 3.98, 18.35], [-8.3, 6.15, 18.57], [-8.3, 5.99, 20.24], [-10.14, 4.04, 20.83], [-10.14, 4.19, 22.49], [-10.14, 5.92, 22.74], [-8.32, 3.9, 23.06], [-10.14, 7.78, 25.02], [-8.27, 5.78, 25.25], [-8.26, 7.53, 25.38], [-7.88, 7.79, 26.99], [-0.93, 3.54, 46.56], [-3.7, 4.29, 46.07], [-0.91, 0.78, 45.74], [-0.93, 2.39, 45.31], [-2.35, 5.81, 44.44], [-5.05, 5.81, 44.44], [-3.7, 0.33, 44.32], [-5.08, 2.69, 44.33], [-2.31, 2.68, 44.34], [-0.93, 6.02, 43.55], [-6.46, 7.54, 42.82], [-3.7, 4.26, 42.46], [-0.94, 4.83, 42.32], [-3.7, 1.48, 41.89], [-0.93, 2.07, 41.72], [-3.7, 6.57, 41.33], [-3.7, 0.3, 40.66], [-5.04, 3.68, 39.95], [-2.36, 3.68, 39.95], [-0.93, 6.0, 39.81], [-2.35, 0.51, 39.66], [-5.04, 0.51, 39.66], [-3.7, 3.89, 38.95], [-3.7, 5.44, 38.26], [-0.93, 2.13, 37.93], [-3.7, 2.71, 37.73], [-0.93, 7.18, 37.31], [-3.7, 7.75, 37.11], [-0.93, 4.44, 36.78], [-0.93, 5.99, 36.09], [-2.28, 1.56, 35.38], [-5.12, 1.56, 35.38], [-3.7, 3.88, 35.23], [-5.12, 6.2, 35.09], [-2.28, 6.2, 35.08], [-0.93, 1.78, 34.38], [-6.46, 3.35, 33.8], [-3.69, 7.79, 33.27], [-0.93, 0.65, 33.12], [-3.73, 5.02, 32.74], [-0.93, 5.57, 32.55], [-3.77, 2.32, 32.28], [-3.72, 3.82, 31.51], [-5.09, 7.2, 30.67], [-2.34, 7.14, 30.87], [-0.94, 1.67, 30.48], [-2.27, 4.0, 30.67], [-5.12, 4.04, 30.6], [-3.64, 7.41, 29.78], [-3.51, 1.2, 29.31], [-6.45, 5.54, 28.83], [-3.56, 6.21, 28.6], [-6.46, 3.54, 46.56], [-9.23, 4.29, 46.07], [-6.44, 0.78, 45.74], [-6.46, 2.39, 45.31], [-7.88, 5.81, 44.44], [-10.58, 5.81, 44.44], [-9.23, 0.33, 44.32], [-10.61, 2.69, 44.33], [-7.84, 2.68, 44.34], [-6.46, 6.02, 43.55], [-0.93, 7.54, 42.82], [-9.23, 4.26, 42.46], [-6.47, 4.83, 42.32], [-9.23, 1.48, 41.89], [-6.46, 2.07, 41.72], [-9.23, 6.57, 41.33], [-9.23, 0.3, 40.66], [-10.57, 3.68, 39.95], [-7.89, 3.68, 39.95], [-6.46, 6.0, 39.81], [-7.88, 0.51, 39.66], [-10.57, 0.51, 39.66], [-9.23, 3.89, 38.95], [-9.23, 5.44, 38.26], [-6.46, 2.13, 37.93], [-9.23, 2.71, 37.73], [-6.47, 7.18, 37.31], [-9.23, 7.75, 37.11], [-6.46, 4.44, 36.78], [-6.46, 5.99, 36.09], [-7.81, 1.56, 35.38], [-10.65, 1.56, 35.38], [-9.23, 3.88, 35.23], [-10.65, 6.2, 35.09], [-7.81, 6.2, 35.08], [-6.46, 1.78, 34.38], [-0.93, 3.36, 33.83], [-9.24, 7.79, 33.27], [-6.46, 0.63, 33.13], [-9.2, 5.02, 32.74], [-6.46, 5.6, 32.5], [-9.12, 2.32, 32.27], [-9.21, 3.83, 31.51], [-10.59, 7.14, 30.86], [-7.84, 7.18, 30.68], [-6.49, 1.72, 30.6], [-7.81, 4.06, 30.6], [-10.66, 3.99, 30.67], [-9.28, 7.4, 29.78], [-9.37, 1.2, 29.32], [-0.93, 5.53, 28.95], [-9.37, 6.21, 28.59]], "relaxed_positions_A": [[-6.45, 0.11, 7.2], [-6.45, 0.28, 8.86], [-6.46, 2.02, 9.07], [-4.61, 7.79, 9.4], [-6.46, 3.9, 11.24], [-4.61, 1.88, 11.53], [-4.61, 3.61, 11.76], [-4.61, 3.77, 13.43], [-6.45, 1.82, 14.02], [-6.45, 1.65, 15.69], [-6.45, 3.82, 15.91], [-4.61, 1.95, 16.22], [-6.45, 1.95, 18.04], [-4.61, 0.08, 18.35], [-4.61, 2.25, 18.57], [-4.61, 2.08, 20.24], [-6.45, 0.13, 20.83], [-6.45, 0.31, 22.49], [-6.45, 2.05, 22.7], [-4.59, 0.02, 23.02], [-6.45, 3.9, 24.8], [-4.59, 1.9, 25.13], [-4.62, 3.63, 25.38], [-4.79, 3.75, 27.05], [-6.45, 4.01, 7.2], [-6.45, 4.18, 8.86], [-6.46, 5.92, 9.07], [-4.61, 3.89, 9.4], [-6.46, 0.0, 11.24], [-4.61, 5.78, 11.53], [-4.61, 7.51, 11.76], [-4.61, 7.67, 13.43], [-6.45, 5.72, 14.02], [-6.45, 5.55, 15.69], [-6.45, 7.72, 15.91], [-4.61, 5.85, 16.22], [-6.45, 5.85, 18.04], [-4.61, 3.98, 18.35], [-4.61, 6.15, 18.57], [-4.61, 5.99, 20.24], [-6.45, 4.04, 20.83], [-6.45, 4.21, 22.49], [-6.45, 5.94, 22.7], [-4.6, 3.92, 23.03], [-6.45, 0.0, 24.7], [-4.63, 5.79, 25.23], [-4.64, 7.54, 25.36], [-4.99, 7.79, 26.97], [-2.77, 0.11, 7.2], [-2.77, 0.28, 8.86], [-2.77, 2.02, 9.07], [-0.93, 7.79, 9.4], [-2.77, 3.9, 11.24], [-0.93, 1.88, 11.53], [-0.92, 3.61, 11.76], [-0.92, 3.77, 13.43], [-2.77, 1.82, 14.02], [-2.77, 1.65, 15.69], [-2.77, 3.82, 15.91], [-0.92, 1.95, 16.22], [-2.77, 1.95, 18.04], [-0.92, 0.08, 18.35], [-0.92, 2.25, 18.57], [-0.92, 2.08, 20.24], [-2.77, 0.13, 20.83], [-2.75, 0.29, 22.49], [-2.74, 2.03, 22.72], [-0.92, 7.77, 23.06], [-2.76, 3.91, 24.9], [-0.92, 1.86, 25.06], [-0.92, 3.57, 25.37], [-0.92, 3.57, 27.06], [-2.77, 4.01, 7.2], [-2.77, 4.18, 8.86], [-2.77, 5.92, 9.07], [-0.93, 3.89, 9.4], [-2.77, 0.0, 11.24], [-0.93, 5.78, 11.53], [-0.92, 7.51, 11.76], [-0.92, 7.67, 13.43], [-2.77, 5.72, 14.02], [-2.77, 5.55, 15.69], [-2.77, 7.72, 15.91], [-0.92, 5.85, 16.22], [-2.77, 5.85, 18.04], [-0.92, 3.98, 18.35], [-0.92, 6.15, 18.57], [-0.92, 5.99, 20.24], [-2.77, 4.04, 20.83], [-2.77, 4.2, 22.49], [-2.77, 5.93, 22.72], [-0.92, 3.94, 23.06], [-2.76, 7.79, 24.92], [-0.92, 5.78, 25.4], [-0.92, 7.53, 25.45], [-0.92, 0.04, 27.1], [-10.14, 0.11, 7.2], [-10.14, 0.28, 8.86], [-10.14, 2.02, 9.07], [-8.3, 7.79, 9.4], [-10.14, 3.9, 11.24], [-8.3, 1.88, 11.53], [-8.3, 3.61, 11.76], [-8.3, 3.77, 13.43], [-10.14, 1.82, 14.02], [-10.14, 1.65, 15.69], [-10.14, 3.82, 15.91], [-8.3, 1.95, 16.22], [-10.14, 1.95, 18.04], [-8.3, 0.08, 18.35], [-8.3, 2.25, 18.57], [-8.3, 2.08, 20.24], [-10.14, 0.13, 20.83], [-10.15, 0.29, 22.49], [-10.17, 2.03, 22.72], [-8.31, 0.02, 23.02], [-10.15, 3.91, 24.9], [-8.32, 1.9, 25.13], [-8.28, 3.63, 25.38], [-8.12, 3.75, 27.05], [-10.14, 4.01, 7.2], [-10.14, 4.18, 8.86], [-10.14, 5.92, 9.07], [-8.3, 3.89, 9.4], [-10.14, 0.0, 11.24], [-8.3, 5.78, 11.53], [-8.3, 7.51, 11.76], [-8.3, 7.67, 13.43], [-10.14, 5.72, 14.02], [-10.14, 5.55, 15.69], [-10.14, 7.72, 15.91], [-8.3, 5.85, 16.22], [-10.14, 5.85, 18.04], [-8.3, 3.98, 18.35], [-8.3, 6.15, 18.57], [-8.3, 5.99, 20.24], [-10.14, 4.04, 20.83], [-10.14, 4.2, 22.49], [-10.14, 5.93, 22.72], [-8.3, 3.92, 23.03], [-10.14, 7.79, 24.92], [-8.28, 5.79, 25.23], [-8.26, 7.54, 25.36], [-7.92, 7.79, 26.97], [-0.93, 3.5, 46.53], [-3.7, 4.24, 46.04], [-0.91, 0.73, 45.72], [-0.93, 2.35, 45.29], [-2.35, 5.77, 44.42], [-5.04, 5.77, 44.42], [-3.7, 0.29, 44.29], [-5.08, 2.65, 44.3], [-2.31, 2.64, 44.31], [-0.93, 5.98, 43.53], [-6.46, 7.5, 42.79], [-3.7, 4.22, 42.43], [-0.94, 4.79, 42.3], [-3.7, 1.44, 41.86], [-0.93, 2.03, 41.69], [-3.7, 6.53, 41.3], [-3.7, 0.26, 40.63], [-5.04, 3.64, 39.92], [-2.35, 3.64, 39.93], [-0.93, 5.96, 39.78], [-2.35, 0.47, 39.63], [-5.04, 0.47, 39.63], [-3.7, 3.85, 38.92], [-3.7, 5.4, 38.23], [-0.93, 2.09, 37.9], [-3.7, 2.66, 37.7], [-0.93, 7.13, 37.28], [-3.7, 7.71, 37.08], [-0.93, 4.4, 36.75], [-0.93, 5.95, 36.06], [-2.28, 1.52, 35.35], [-5.12, 1.52, 35.35], [-3.7, 3.84, 35.2], [-5.12, 6.16, 35.06], [-2.28, 6.16, 35.06], [-0.93, 1.73, 34.35], [-6.46, 3.28, 33.68], [-3.68, 7.77, 33.3], [-0.93, 0.59, 33.1], [-3.73, 5.0, 32.69], [-0.93, 5.56, 32.57], [-3.79, 2.29, 32.15], [-3.72, 3.83, 31.45], [-5.09, 7.22, 30.58], [-2.34, 7.13, 30.81], [-0.93, 1.69, 30.59], [-2.28, 4.01, 30.61], [-5.12, 4.07, 30.54], [-3.63, 7.43, 29.73], [-3.46, 1.21, 29.21], [-6.46, 5.57, 28.86], [-3.54, 6.26, 28.51], [-6.46, 3.5, 46.53], [-9.23, 4.24, 46.04], [-6.44, 0.73, 45.72], [-6.46, 2.35, 45.29], [-7.88, 5.77, 44.42], [-10.57, 5.77, 44.42], [-9.23, 0.29, 44.29], [-10.61, 2.65, 44.3], [-7.84, 2.64, 44.31], [-6.46, 5.98, 43.53], [-0.93, 7.5, 42.79], [-9.23, 4.22, 42.43], [-6.47, 4.79, 42.3], [-9.23, 1.44, 41.86], [-6.46, 2.03, 41.69], [-9.23, 6.53, 41.3], [-9.23, 0.26, 40.63], [-10.57, 3.64, 39.92], [-7.89, 3.64, 39.93], [-6.46, 5.96, 39.78], [-7.88, 0.47, 39.63], [-10.57, 0.47, 39.63], [-9.23, 3.85, 38.92], [-9.23, 5.4, 38.23], [-6.46, 2.09, 37.9], [-9.23, 2.66, 37.7], [-6.46, 7.13, 37.28], [-9.23, 7.71, 37.08], [-6.46, 4.4, 36.75], [-6.46, 5.95, 36.06], [-7.81, 1.52, 35.35], [-10.65, 1.52, 35.35], [-9.23, 3.84, 35.2], [-10.65, 6.16, 35.06], [-7.81, 6.16, 35.06], [-6.46, 1.73, 34.35], [-0.93, 3.29, 33.72], [-9.24, 7.77, 33.3], [-6.46, 0.56, 33.12], [-9.2, 5.0, 32.7], [-6.46, 5.59, 32.53], [-9.13, 2.29, 32.16], [-9.21, 3.83, 31.46], [-10.59, 7.13, 30.81], [-7.84, 7.21, 30.6], [-6.47, 1.75, 30.72], [-7.81, 4.08, 30.54], [-10.65, 4.0, 30.61], [-9.29, 7.42, 29.73], [-9.43, 1.21, 29.22], [-0.93, 5.54, 28.97], [-9.37, 6.26, 28.51]], "largest_force_eV_per_A": 0.057}, "notes_on_the_results": {"warnings": ["The slab of Ba₃As₂O₈ carries a field, by which its levels are put 0.15 eV higher at the interface than in its middle. The values are less sure for that.", "The joined cell has next to no gap in r²SCAN, so the offsets depend on how the states there are filled."]}, "run_times": ["structure search with the learned potential PET-MAD and D3 (248 atoms): 734 s on 16 vCPUs (AMD EPYC).", "r²SCAN+rVV10 potentials and edges of a bulk crystal in our DFT code, 2 runs (13 to 16 atoms): 6 to 8 s each on 16 vCPUs (AMD EPYC).", "HSE06 band edges of a bulk crystal in our DFT code, 2 runs (13 to 16 atoms): 13 to 15 s each on 16 vCPUs (AMD EPYC, Intel Xeon).", "r²SCAN+rVV10 relaxation of a slab in our DFT code, 3 runs (104 to 248 atoms): 140 to 1,386 s each on 16 vCPUs (Intel Xeon).", "r²SCAN+rVV10 single point of a slab in our DFT code, 3 runs (104 to 248 atoms): 106 to 778 s each on 16 vCPUs (Intel Xeon)."]}